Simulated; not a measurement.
{"formula": "Pd3Te4", "space_group": "R-3m", "property": "Bader charges", "method": {"name": "r²SCAN+rVV10, with Bader's analysis of the density", "program": "our DFT code", "known_error": "In our tests on over 100 crystals, our DFT code's and VASP's mean charges of an element differed by 0.01 e in the median, and by about 0.3 e at most, in perchlorates, where our DFT code's match a calculation with all the electrons."}, "notes": ["Sites are numbered by element in the order of the structure's list, and are given only where an element's atoms differ by 0.05 e or more.", "A Bader charge is not an oxidation state: in a salt it's usually smaller, and in an alloy it also counts how the atoms share the space.", "Our own script averages the atoms' charges, and gives any maximum of the density on a bond between two like atoms of a non-metal or metalloid to those atoms.", "Electrons between the atoms, as in an electride, count as an atom's unless the density has a maximum there.", "The values leave out spin–orbit coupling."], "caution": "The crystal's structure or ground state is in some doubt; see the notes after the results.", "structure": {"cell": {"a": 4.025, "c": 34.811}, "sites": [["Pd", "3a", 0, 0, 0], ["Pd", "6c", 0, 0, 0.147], ["Te", "6c", 0, 0, 0.2939], ["Te", "6c", 0, 0, 0.4454]], "relaxed_in": "r²SCAN+rVV10", "starting_structure": "a guess, made by putting other elements into another crystal's structure, and relaxing or resizing it with learned potentials"}, "values": {"mean_charges_e": {"Pd": -0.17, "Te": 0.13}, "charges_of_unlike_sites_e": {"Te1": 0.1, "Te2": 0.16}, "mean_basin_volumes_Å3": {"Pd": 17.9, "Te": 27.3}}, "ground_state": {"method": "r²SCAN+rVV10", "program": "our DFT code", "energy_above_hull_meV_per_atom": 32, "magnetic_order": "none"}, "notes_on_the_results": {"notes": ["The remaining notes are on the crystal's structure and ground state.", "Another structure of this formula, one built by analogy with a form of Ni₃Te₄, in space group C2/m, lies 20 meV per atom below the crystal."]}, "run_times": {"this_property": ["Our DFT code, r²SCAN+rVV10 single point with Bader charges (7 atoms, 675 k-points): 23 s on 4 vCPUs (AMD EPYC)."]}}